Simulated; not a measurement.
{"material": "P4₁2₁2 TeO₂(100) on Cmc2₁ K₂S₃(100)", "family": "junctions of semiconductors and insulators", "design": {"substrate": "K2S3", "film": "TeO2", "fit": 1}, "method": "Our DFT code. r²SCAN+rVV10 with PAW at 480 eV and a dipole correction, on two stoichiometric slabs that meet at one interface, in vacuum. A metal's slab is about 12 Å thick, and another's about 18 to 22 Å, or less in the densest crystals. The learned potential PET-MAD, with D3, thins the strained film, relaxes each slab's far face, and searches the placings of a few stored endings. It moves a magnetic metal, and some other magnets, only as a whole, and those thin as a usual metal does. For up to three pairs of endings, DFT then relaxes up to 6 Å on each side of the interface, with the rest of the film rigid, and the same atoms of each slab alone. The values are those of the pair with the highest work of separation less the cost of its two cuts, which is the potential's less what the bare slabs gain in DFT. Band edges are the unstrained bulk crystals' in HSE06, plus spin–orbit shifts from r²SCAN in VASP where an element is as heavy as Cu (in a magnet, only with Se, Br, Te or I). They are lined up by the atoms' potentials in each slab's middle, and followed to the interface along any field there. Where a metal's carriers enter r²SCAN's own bands, they are read just behind the relaxed atoms. The crystals were relaxed once beforehand in VASP's r²SCAN+rVV10, and PET-MAD ranked their faces.", "check_against_measurements": {"summary": "The valence offsets were compared with published measurements on 103 pairs, whatever face was measured, and the conduction offsets on 40, many of them derived from measured gaps. They were 0.91 and 0.93 eV off (root mean square). Half of the valence offsets were within 0.38 eV, but 19 missed by over 1 eV, and the worst by 3.9 eV. Sorted afterwards, those with a face that is said to be made neutral by a partly filled plane, or with a warning of a field, did no better than predicting no change, and those with a gap of over 6 eV were about 1.2 eV off. The work and the dipole are unchecked. About a fifth of the library was added after this comparison: most of its magnets, ordered alloys and semimetals, every crystal of over 24 atoms, and those with Pr, Nd or a noble gas.", "properties": {"valence offset": {"bar": "missed, with a mean error in a change of 0.92 eV, against a bar of 0.35 and 1.76 for predicting no change", "least_change_taken_as_resolved": "0.95 eV"}, "conduction offset": {"bar": "missed, with a mean error in a change of 0.70 eV, against a bar of 0.35 and 1.42 for predicting no change", "least_change_taken_as_resolved": "0.95 eV"}}}, "no_result": "In the learned potential PET-MAD the two crystals' atoms mix at once, so the search found no abrupt interface.", "run_times": ["HSE06 band edges of a bulk crystal in our DFT code, 2 runs (10 to 12 atoms): 10 to 12 s each on 16 vCPUs (AMD EPYC).", "r²SCAN+rVV10 potentials and edges of a bulk crystal in our DFT code, 2 runs (10 to 12 atoms): 5 to 6 s each on 16 vCPUs (AMD EPYC)."]}